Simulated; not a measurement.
{"material": "amorphous Si₆₉Al₃₁ oxynitride with 24% N", "family": "silicate, aluminate and oxynitride glasses", "design": {"Al": 31, "Mg": 0, "Sr": 0, "La": 0, "Y": 0, "Sc": 0, "Ta": 0, "Ti": 0, "nitrogen": 24}, "nominal_atomic_percent": {"Si": 26.06, "Al": 11.71, "O": 47.29, "N": 14.93}, "method": "One small cell of this glass, which a learned potential quenched from the melt. r²SCAN in the DFT code relaxed the atoms without spin, in a cell whose volume the potential had set, and HSE06 was run on the result. A gap lies between a cell's highest filled and lowest empty levels at Γ, so tail and defect states count. The formation energy is from the elements' crystals and O₂ and N₂ molecules, with no correction. The quench is many orders of magnitude faster than any real melt's, and the glass has no hydrogen or pores, so a deposited film may be denser or lighter. This composition may crystallise, unmix or lose nitrogen when it is really melted.", "check_against_measurements": "None of these values has been checked against measurements.", "atoms_in_the_cell": {"Al": 9, "N": 13, "O": 38, "Si": 22}, "shows_crystalline_order": false, "formation_energy_ev_per_atom": -2.396, "r2scan_gap_ev": 3.323, "hse06_gap_ev": 4.274, "relaxation": {"converged": true, "steps": 6, "energy_change_ev": -0.098, "largest_force_left_ev_per_angstrom": 0.044}, "structure_from_the_learned_potential": {"cubic_cell_side_angstrom": 10.178, "positions_angstrom": {"Al": [[7.335, 6.83, 9.316], [5.591, 0.54, 6.999], [9.541, 7.345, 0.503], [9.973, 5.312, 2.806], [6.979, 5.919, 1.696], [3.549, 9.73, 2.211], [4.245, 4.59, 7.664], [5.941, 4.508, 4.054], [6.41, 0.859, 10.037]], "N": [[7.645, 7.517, 1.096], [6.71, 2.767, 0.28], [2.202, 10.047, 8.808], [0.429, 1.003, 0.482], [3.136, 3.475, 6.784], [7.594, 0.053, 1.06], [2.425, 8.764, 1.066], [5.855, 6.033, 3.115], [2.829, 2.551, 4.21], [5.447, 7.979, 5.193], [9.089, 6.413, 9.205], [0.954, 2.345, 8.24], [4.236, 4.215, 9.475]], "O": [[9.776, 0.278, 7.3], [8.329, 4.699, 1.946], [2.195, 0.932, 6.335], [5.243, 8.669, 2.416], [9.647, 6.311, 4.145], [6.193, 4.012, 7.926], [7.111, 0.565, 8.34], [6.804, 4.375, 5.482], [0.412, 1.331, 4.212], [0.614, 6.637, 1.753], [4.076, 1.198, 2.092], [4.939, 9.897, 10.131], [9.888, 9.741, 2.541], [9.341, 3.315, 10.07], [1.695, 3.609, 0.295], [7.164, 10.104, 6.047], [5.418, 3.014, 3.498], [8.699, 4.784, 7.21], [0.631, 3.858, 3.127], [2.34, 9.796, 3.516], [3.62, 3.833, 1.937], [8.16, 7.793, 5.659], [4.782, 1.369, 5.72], [1.036, 4.959, 7.958], [0.04, 8.751, 10.036], [7.403, 9.063, 3.529], [2.857, 6.008, 0.725], [4.591, 9.112, 7.495], [0.708, 3.427, 5.719], [8.737, 2.107, 2.111], [0.31, 8.807, 4.863], [6.508, 5.435, 0.005], [6.442, 7.403, 7.95], [0.098, 6.905, 6.687], [7.981, 2.314, 6.717], [4.623, 1.293, 8.306], [4.278, 6.254, 7.094], [3.28, 7.164, 3.075]], "Si": [[3.969, 2.579, 2.918], [0.612, 2.556, 9.898], [4.89, 7.374, 3.529], [0.774, 9.961, 3.797], [9.703, 7.436, 5.277], [1.22, 0.783, 7.637], [3.093, 4.397, 0.524], [1.125, 2.814, 4.248], [9.815, 5.824, 7.825], [5.171, 7.577, 6.942], [3.945, 10.079, 8.843], [5.887, 3.983, 9.626], [9.19, 0.634, 1.511], [7.008, 8.908, 1.943], [1.316, 9.672, 0.09], [1.46, 3.602, 7.165], [8.233, 0.768, 7.15], [8.21, 3.211, 1.052], [2.296, 7.176, 1.68], [7.028, 8.719, 5.044], [7.474, 3.863, 6.819], [3.33, 2.061, 5.799]]}}, "structure_relaxed_by_dft": {"cubic_cell_side_angstrom": 10.178, "positions_angstrom": {"Al": [[7.348, 6.828, 9.304], [5.566, 0.543, 6.985], [9.556, 7.325, 0.503], [9.982, 5.319, 2.836], [6.966, 5.914, 1.692], [3.518, 9.749, 2.24], [4.227, 4.598, 7.666], [5.979, 4.472, 4.038], [6.395, 0.861, 10.053]], "N": [[7.663, 7.502, 1.102], [6.711, 2.771, 0.28], [2.185, 10.04, 8.807], [0.424, 1.003, 0.474], [3.146, 3.469, 6.785], [7.586, 0.044, 1.057], [2.416, 8.777, 1.088], [5.84, 6.006, 3.109], [2.824, 2.54, 4.206], [5.472, 7.964, 5.183], [9.098, 6.395, 9.205], [0.959, 2.351, 8.24], [4.233, 4.215, 9.476]], "O": [[9.768, 0.292, 7.299], [8.302, 4.689, 1.958], [2.188, 0.95, 6.342], [5.275, 8.651, 2.411], [9.607, 6.331, 4.149], [6.195, 4.022, 7.93], [7.091, 0.575, 8.331], [6.782, 4.396, 5.501], [0.386, 1.346, 4.224], [0.619, 6.638, 1.766], [4.086, 1.191, 2.094], [4.927, 9.886, 10.099], [9.885, 9.763, 2.547], [9.349, 3.335, 10.079], [1.71, 3.599, 0.303], [7.15, 10.119, 6.033], [5.441, 2.988, 3.487], [8.709, 4.793, 7.186], [0.628, 3.862, 3.136], [2.322, 9.822, 3.534], [3.644, 3.827, 1.943], [8.166, 7.807, 5.703], [4.785, 1.366, 5.687], [1.05, 4.958, 7.96], [0.038, 8.736, 10.034], [7.451, 9.014, 3.525], [2.865, 6.001, 0.739], [4.589, 9.109, 7.48], [0.714, 3.436, 5.725], [8.741, 2.106, 2.099], [0.291, 8.819, 4.868], [6.511, 5.437, 0.001], [6.429, 7.39, 7.944], [0.118, 6.897, 6.684], [7.996, 2.325, 6.725], [4.578, 1.285, 8.265], [4.259, 6.251, 7.06], [3.298, 7.185, 3.082]], "Si": [[3.977, 2.571, 2.923], [0.613, 2.567, 9.895], [4.909, 7.367, 3.518], [0.759, 9.982, 3.816], [9.7, 7.451, 5.295], [1.216, 0.791, 7.633], [3.1, 4.387, 0.543], [1.121, 2.815, 4.258], [9.83, 5.816, 7.818], [5.159, 7.57, 6.937], [3.929, 10.084, 8.817], [5.885, 3.986, 9.62], [9.192, 0.636, 1.509], [7.023, 8.896, 1.943], [1.304, 9.665, 0.089], [1.475, 3.605, 7.162], [8.225, 0.777, 7.153], [8.213, 3.212, 1.052], [2.304, 7.183, 1.683], [7.044, 8.717, 5.049], [7.48, 3.87, 6.822], [3.336, 2.062, 5.792]]}}, "run_times": ["a learned potential's quench at 7 K/ps in LAMMPS, 4 melts to a run, 4 runs (397 to 400 atoms): 3,925 to 4,064 s each on 4 vCPUs (AMD EPYC).", "a learned potential's quench of 6 small cells in LAMMPS (82 atoms): 243 s on 4 vCPUs (AMD EPYC).", "r²SCAN relaxation, 6 runs (82 atoms): 20 to 57 s each on 16 vCPUs (Intel Xeon).", "r²SCAN single point, 6 runs (82 atoms): 6 to 11 s each on 16 vCPUs (AMD EPYC, Intel Xeon).", "HSE06 single point, 6 runs (82 atoms): 13 to 51 s each on 16 vCPUs (AMD EPYC, Intel Xeon)."]}